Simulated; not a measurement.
{"film": "amorphous In–Si oxide (In:Si = 5:1)", "defect": "an oxygen vacancy", "series": "Oxygen vacancies in amorphous In–Si oxide (In:Si = 5:1), from site to site", "method": "Plane-wave PAW DFT in our DFT code, at the one k-point (¼, ¼, ¼) and at the film's own fixed lattice. r²SCAN found the structures, with the middle of a smooth cutoff at 330 eV in the searches and then at 540 eV. HSE06, DD-PBE0 and HISS are single points at those structures, at 510 eV. DD-PBE0 has 1/ε∞ = 0.274 of exact exchange, by the film's calculated ε∞, and HISS is a double range-separated hybrid. An even number of electrons was relaxed without spin, and then tested for a lower magnetic state in r²SCAN, but in the hybrids only at saddles with a narrow gap. \"HSE06, relaxed\" is no single point, but has each structure converged again in HSE06. At each charge DFT relaxed starting structures about the site, and for a full shell that stayed there a learned potential proposed more. The lowest form at the site was taken, which needn't be the lowest in the cell. Where hops were searched, it then settled, step by step, into any lower minimum that it reaches with its electrons kept, either over less than 0.2 eV or, if that minimum is no hop away, by a way no higher than its lowest hop. Values are for the settled form unless they say otherwise. A vacancy lies at that O site of the perfect film which is left over when all O are matched to those by the least movement, so it can move while trapped electrons stay on some of the same metals. An ionised one often settles at another site, and its main level then includes that move. Annealing, which wasn't done, would let an ionised one find lower sites and the glass close up further about it, and so raise its levels. Where no other start held two electrons, some moved metals or an O by 1 to 3 Å to make room for them, and how fast such a form arises is unknown. A hop moves an O or H by over 1.5 Å to another site, or changes what an H is bonded to. It keeps any trapped electrons at every minimum and saddle on its way, and in r²SCAN has a barrier back of at least 0.15 eV. Its barrier is r²SCAN's highest saddle over the start, with no zero-point energy or correction for images. Where it has several, those within 0.1 eV of that one were tested too, and some lower ones, as where its prefactor is large. Its rate adds the waiting time over any of them that lengthens the wait by a quarter or more in some method. An untested one may still be the slowest. A rate is along that one way, and counts no time in any minimum but the start. A hop's end may fall further. A single hop may be undone, so these aren't the activation energies of diffusion. Climbing-image nudged elastic bands (NEBs) ran towards the likeliest neighbouring minima. A saddle was sought at each hump, and any that converged was relaxed down both sides, until saddles, or NEBs with no hump, joined the two ends, or a few rounds had run. The lowest hops found are given, with each sort of end in turn. Rates are from harmonic transition-state theory with quantum modes and no thermal expansion, times Skodje and Truhlar's tunnelling factor for a parabolic barrier. A prefactor is one saddle's rate divided by exp(−barrier/kT), so it includes the zero-point energy, which the barrier leaves out. Every method's rate has r²SCAN's prefactor, in which any other mode within 15 cm⁻¹ of zero counts as 15. The modes are the whole cell's, at the lower cutoff. Structures and charges are r²SCAN's. A metal counts as bonded to O and to H within 2.65 and 2.45 Å for In and 2.15 and 1.95 Å for Si. A bond to O is broken or made if it passes that by 0.15 Å on both sides. Coordinates are in Å from the O, the vacant site, the H or the middle of two H.", "film's_making": "The film is modelled by 6 cubic and periodic cells of 155 atoms, with no surface and no hydrogen of their own. They're fully oxidised (In at +3, Si at +4), so no cation dopes them, and they have no carriers. A learned potential cooled each from a melt, at 30 K/ps from 1,900 to 700 K, at no pressure. Its cations began mixed at random, and cells so small can't show whether they would separate. r²SCAN relaxed the cells to zero pressure, though a cube keeps a shear stress, mostly of 1 to 2 GPa, and aged them: it put a vacancy (neutral, and +2) or a proton at each O, or a hydride beside each metal atom, relaxed, undid that and relaxed again, and kept forms that were over 0.04 eV lower with no O–O or metal–metal bond. A wider search can still find lower ones. A sputtered or ALD film isn't made so, and its structure may differ.", "known_errors": "A random sample of defects was repeated, across some tens of amorphous oxides of In or Sn with various other cations. At the same structures, 55 r²SCAN barriers differed in VASP by 0.04 eV (root mean square; 5% of their mean). Against the RPA at the same structures, 227 barriers differed by 14% of their mean in r²SCAN, 8% in HSE06, 7% in DD-PBE0 and 18% in HISS (root mean squares). On average r²SCAN's were 7% lower, and HISS's 7% higher. The following tests are of the same methods in amorphous In–Ga–Zn oxides, and not in this film. At 34 sites r²SCAN's search was repeated with twice the effort and another seed. Of their 50 lowest barriers, 37 stayed within 0.05 eV. The rest moved by a median of 24%, and three several-fold, mostly as the defect began in another form. At the full cutoff and with opposite finite differences, 12 hops' r²SCAN prefactors moved by 0.08 of a decade (root mean square; 20%), but the harmonic approximation itself wasn't tested. Converged again in cells eight times as large, in r²SCAN at the lower cutoff, 61 barriers moved by 0.10 eV (root mean square; 12% of their mean), and most where the defect rearranges the film widely. Nine more had saddles whose filled level lay over r²SCAN's conduction edge or within 0.3 eV of it, and at least four of those ionised. Even with their electrons kept at the defect, the nine fell by 25% on average (17% in HSE06 at those structures), and two by over 75%. ", "lab_check": "Nothing that this method gives for defects in this film has been checked against measurements. Against six measured amorphous oxides with Sn or Mg, HSE06's gaps were on average 31% too narrow, and HISS's and DD-PBE0's 12 and 15% off (root mean squares). What follows is of the same method in oxides of In, Ga and Zn alone. We found no measured barrier or rate that is known to be this defect's, so these values are unchecked. Models of films' anneals and transistors' drift that were built on like calculations have missed their tests against measurements.", "cell": {"atoms": "In50 Si10 O95", "side_Å": 12.83, "film's_density_g/cm³": 6.14}, "site": "cell 3, site 75 (In4), an O that was chosen at random, apart from its cell's others", "charges": [{"charge": "+2", "start": {"vacant_O_site_in_the_perfect_film,_which_isn't_the_chosen_one": {"its_metals_(and_how_many_O_each_has)": "In at 2.07 Å (5 O), In at 2.08 Å (4 O), In at 2.13 Å (6 O)", "Bader_charge_e": -1.29, "electron's_potential_energy_over_the_mean_at_O_eV": 0.36}}, "search": "17 relaxations at neighbouring places, 43 NEBs and 44 saddles", "hops": [{"hop": "the vacancy moves", "saddles_on_the_way": 1, "film's_change": {"furthest_move": "O by 1.99 Å", "move_over_0.5_Å": "1 O", "bonds_broken": "2 In–O", "bonds_made": "1 In–O"}, "saddle": {"its_unstable_mode_moves_most": "O", "moving_O's_metals": "In at 2.01 Å (5 O), In at 2.08 Å (4 O), In at 2.62 Å (5 O)", "atoms_within_3.5_Å_of_the_moving_O_xyz": "O 0.00 0.00 0.00; In -0.20 1.81 -0.87; In 0.35 -2.02 0.34; In -2.46 -0.81 -0.39; O -1.60 -2.06 1.03; O -2.37 1.12 -1.25; In 1.72 0.28 2.36; O -1.24 2.65 0.72; O 2.02 -1.78 1.51; O -0.25 -0.17 3.09; In -1.22 1.63 2.50; O 0.45 -2.90 -1.45; O 1.43 3.03 -0.57", "imaginary_wavenumber_cm⁻¹": 139}, "end": {"metals_about_the_emptied_site": "In4"}, "end_over_the_start_eV": {"r²SCAN": 0.02, "HSE06": 0.09, "DD-PBE0": 0.1, "HISS": 0.13, "HSE06, relaxed": 0.06}, "barrier_eV": {"r²SCAN": 0.5, "HSE06": 0.62, "DD-PBE0": 0.64, "HISS": 0.73, "HSE06, relaxed": 0.59}, "barrier's_range_across_methods": {"eV": 0.23, "percent_of_their_mean": 37}, "repeats": [{"method": "Exact exchange with RPA correlation in our DFT code, on r²SCAN's orbitals, with a screening cutoff of 200 eV and at the same k-point and structures. The program warns of so coarse a mesh, but in one InGaZnO₄ cell a 2×2×2 one moved a level and two barriers by under 0.01 eV (about 1% of a barrier).", "barrier_eV": 0.6}], "zero-point_change_eV": -0.04, "rates": {"100 °C": {"prefactor_THz": 36.0, "log10_of_the_rate_per_second": {"r²SCAN": 6.8, "HSE06": 5.2, "DD-PBE0": 5.0, "HISS": 3.7, "HSE06, relaxed": 5.6}, "range_in_decades": 3.1}, "250 °C": {"prefactor_THz": 32.0, "log10_of_the_rate_per_second": {"r²SCAN": 8.7, "HSE06": 7.5, "DD-PBE0": 7.4, "HISS": 6.5, "HSE06, relaxed": 7.8}, "range_in_decades": 2.2}, "400 °C": {"prefactor_THz": 31.0, "log10_of_the_rate_per_second": {"r²SCAN": 9.7, "HSE06": 8.8, "DD-PBE0": 8.7, "HISS": 8.0, "HSE06, relaxed": 9.1}, "range_in_decades": 1.7}}}, {"hop": "the vacancy moves", "saddles_on_the_way": 2, "film's_change": {"furthest_move": "O by 3.13 Å", "move_over_0.5_Å": "9 O and 1 In", "bonds_broken": "8 In–O", "bonds_made": "10 In–O"}, "saddle": {"its_unstable_mode_moves_most": "O", "moving_O's_metals": "In at 2.03 Å (4 O), In at 2.06 Å (5 O)", "atoms_within_3.5_Å_of_the_moving_O_xyz": "O 0.00 0.00 0.00; In 1.66 -0.28 1.12; In -1.14 -0.96 -1.43; O -1.82 1.04 -1.89; In -1.56 0.49 2.47; In -0.02 2.24 -1.96; O -2.53 1.70 1.05; O 0.67 2.93 1.28; O 3.29 0.23 -0.06; O -0.26 -0.99 3.18; O -3.24 -1.11 -0.22", "imaginary_wavenumber_cm⁻¹": 112}, "end": {"metals_about_the_emptied_site": "In4"}, "end_over_the_start_eV": {"r²SCAN": -0.54, "HSE06": -0.44, "DD-PBE0": -0.43, "HISS": -0.37, "HSE06, relaxed": -0.46}, "barrier_eV": {"r²SCAN": 0.6, "HSE06": 0.54, "DD-PBE0": 0.53, "HISS": 0.46, "HSE06, relaxed": 0.54}, "barrier's_range_across_methods": {"eV": 0.14, "percent_of_their_mean": 26}, "zero-point_change_eV": 0.01, "other_saddles_that_slow_it": [{"over_r²SCAN's_highest_eV": {"r²SCAN": -0.13, "HSE06": -0.1, "DD-PBE0": -0.09, "HISS": -0.04}, "imaginary_wavenumber_cm⁻¹": 98, "zero-point_change_eV": 0.0, "prefactor_THz": {"100 °C": 1.5, "250 °C": 1.6, "400 °C": 1.6}}], "rates": {"100 °C": {"prefactor_THz": 2.1, "log10_of_the_rate_per_second": {"r²SCAN": 4.2, "HSE06": 5.0, "DD-PBE0": 5.1, "HISS": 5.9, "HSE06, relaxed": 5.0}, "range_in_decades": 1.7}, "250 °C": {"prefactor_THz": 2.3, "log10_of_the_rate_per_second": {"r²SCAN": 6.5, "HSE06": 7.1, "DD-PBE0": 7.2, "HISS": 7.7, "HSE06, relaxed": 7.1}, "range_in_decades": 1.2}, "400 °C": {"prefactor_THz": 2.4, "log10_of_the_rate_per_second": {"r²SCAN": 7.8, "HSE06": 8.2, "DD-PBE0": 8.3, "HISS": 8.7, "HSE06, relaxed": 8.2}, "range_in_decades": 0.9}}, "notes": ["Its rates count the other saddle given too, while the barrier and the prefactor beside them are those of r²SCAN's highest alone. A height over it is from single points at both saddles, as the search left them, with spin tested only at a narrow gap. Relaxed HSE06 takes HSE06's."]}, {"hop": "the vacancy moves", "saddles_on_the_way": 1, "film's_change": {"furthest_move": "O by 2.09 Å", "move_over_0.5_Å": "4 O and 1 Si", "bonds_broken": "5 In–O", "bonds_made": "5 In–O"}, "saddle": {"its_unstable_mode_moves_most": "O", "moving_O's_metals": "Si at 1.65 Å (4 O), In at 2.14 Å (5 O)", "atoms_within_3.5_Å_of_the_moving_O_xyz": "O 0.00 0.00 0.00; Si 0.93 -0.47 1.28; In -1.79 0.90 -0.75; O 1.99 -1.52 0.74; O -0.03 -1.13 2.40; O 1.60 0.91 2.00; O -0.42 1.51 -2.28; In 1.68 1.69 -1.57; In -1.77 -2.22 0.63; O -2.84 -0.90 -0.65; In 1.36 -2.80 -0.76; O 1.53 3.00 0.01; In -0.31 -0.33 -3.34; O -1.89 2.88 -0.14", "imaginary_wavenumber_cm⁻¹": 149}, "end": {"metals_about_the_emptied_site": "In2Si"}, "end_over_the_start_eV": {"r²SCAN": -0.32, "HSE06": -0.4, "DD-PBE0": -0.4, "HISS": -0.44, "HSE06, relaxed": -0.38}, "barrier_eV": {"r²SCAN": 0.61, "HSE06": 0.65, "DD-PBE0": 0.68, "HISS": 0.77, "HSE06, relaxed": 0.65}, "barrier's_range_across_methods": {"eV": 0.16, "percent_of_their_mean": 23}, "zero-point_change_eV": -0.04, "rates": {"100 °C": {"prefactor_THz": 20.0, "log10_of_the_rate_per_second": {"r²SCAN": 5.0, "HSE06": 4.5, "DD-PBE0": 4.2, "HISS": 2.9, "HSE06, relaxed": 4.6}, "range_in_decades": 2.1}, "250 °C": {"prefactor_THz": 18.0, "log10_of_the_rate_per_second": {"r²SCAN": 7.3, "HSE06": 7.0, "DD-PBE0": 6.7, "HISS": 5.8, "HSE06, relaxed": 7.0}, "range_in_decades": 1.5}, "400 °C": {"prefactor_THz": 17.0, "log10_of_the_rate_per_second": {"r²SCAN": 8.6, "HSE06": 8.3, "DD-PBE0": 8.2, "HISS": 7.5, "HSE06, relaxed": 8.4}, "range_in_decades": 1.2}}}]}, {"charge": "0", "start": {"vacant_O_site_in_the_perfect_film": {"its_metals_(and_how_many_O_each_has)": "In at 2.12 Å (5 O), In at 2.20 Å (5 O), In at 2.21 Å (6 O), In at 2.23 Å (5 O)", "Bader_charge_e": -1.29, "electron's_potential_energy_over_the_mean_at_O_eV": -0.1}, "trapped_electrons": {"of_the_highest_filled_level": "In with 4 O has 23% (and gains 0.71 e), In with 5 O has 5% (and gains 0.17 e)", "closest_of_those_metals": "In–In at 3.12 Å, against 3.25 in the perfect film"}}, "search": "12 relaxations at neighbouring places, 12 NEBs and 10 saddles", "ionising": "It can give electrons to the conduction band. In r²SCAN the lowest such way found has its top 0.20 eV over the start. That is only an upper bound, and has no rate, since the band lies well over its true edge at this k-point. That way is lower than any hop that was found at this charge, so in r²SCAN it would probably ionise first.", "hops": [{"hop": "the vacancy moves", "saddles_on_the_way": 1, "film's_change": {"furthest_move": "O by 2.76 Å", "move_over_0.5_Å": "3 O", "bonds_broken": "2 In–O", "bonds_made": "2 In–O"}, "saddle": {"its_unstable_mode_moves_most": "O", "moving_O's_metals": "In at 2.03 Å (5 O), In at 2.21 Å (4 O), In at 2.42 Å (6 O)", "atoms_within_3.5_Å_of_the_moving_O_xyz": "O 0.00 0.00 0.00; In 1.51 1.04 -0.88; In -0.02 -2.21 0.04; In -0.20 1.74 1.66; O -1.48 0.16 2.31; In -2.68 -0.77 0.54; O 0.80 -2.09 1.99; O 1.11 2.84 0.37; O -1.20 2.68 -1.10; O 0.72 -2.43 -1.95; O 1.97 1.38 2.37", "imaginary_wavenumber_cm⁻¹": 88}, "end": {"trapped_electrons": {"of_the_highest_filled_level": "In with 4 O has 20% (and gains 0.55 e), In with 5 O has 20% (and gains 0.54 e)", "closest_of_those_metals": "In–In at 2.91 Å, against 3.39 in the perfect film"}, "metals_about_the_emptied_site": "In3"}, "end_over_the_start_eV": {"r²SCAN": -0.26, "HSE06": -0.27, "DD-PBE0": -0.3, "HISS": -0.37, "HSE06, relaxed": -0.27}, "barrier_eV": {"r²SCAN": 0.53, "HSE06": 0.72, "DD-PBE0": 0.82, "HISS": 1.06, "HSE06, relaxed": 0.75}, "barrier's_range_across_methods": {"eV": 0.52, "percent_of_their_mean": 68}, "zero-point_change_eV": -0.05, "rates": {"100 °C": {"prefactor_THz": 6.5, "log10_of_the_rate_per_second": {"DD-PBE0": 1.7}}, "250 °C": {"prefactor_THz": 5.1, "log10_of_the_rate_per_second": {"DD-PBE0": 4.8}}, "400 °C": {"prefactor_THz": 4.6, "log10_of_the_rate_per_second": {"DD-PBE0": 6.5}}}, "notes": ["At the saddle, in r²SCAN, HSE06, HISS and relaxed HSE06, the highest filled level lies over the conduction edge or within 0.3 eV of it, so in a larger cell the band may take its electrons."]}], "notes": ["The search went on past any minimum in which its electrons stayed on the same two metals, or in the same lone pair of a Sn, Sb or Ge, and counted that as its own site.", "At the start, in r²SCAN, the highest filled level lies over the conduction edge or within 0.3 eV of it, so in a larger cell the band may take its electrons."]}], "note_on_the_runs": "A run of rough relaxations has up to four, with the time of all and the steps of the longest.", "run_times": ["rough r²SCAN relaxations of a search, in our DFT code, 9 runs (154 atoms): 292 to 2,260 s each on 4 vCPUs (AMD EPYC, Intel Xeon).", "rough r²SCAN bands, with their saddles and descents, in our DFT code, 55 runs (154 atoms): 156 to 3,841 s each on 4 vCPUs (AMD EPYC, Intel Xeon).", "r²SCAN saddle search and single point, in our DFT code, 5 runs (154 atoms): 246 to 510 s each on 8 vCPUs (AMD EPYC, Intel Xeon).", "single points in HSE06, DD-PBE0, HISS, with the search for lower states, in our DFT code, 7 runs (154 atoms): 535 to 1,913 s each on 16 vCPUs (AMD EPYC, Intel Xeon).", "HSE06 saddle search and single point, in our DFT code, 4 runs (154 atoms): 719 to 926 s each on 16 vCPUs (AMD EPYC).", "r²SCAN relaxation and single point, in our DFT code, 4 runs (154 atoms): 206 to 515 s each on 8 vCPUs (AMD EPYC, Intel Xeon).", "HSE06 relaxation and single point, in our DFT code, 4 runs (154 atoms): 390 to 1,502 s each on 16 vCPUs (AMD EPYC, Intel Xeon).", "the whole cell's rough r²SCAN force constants, by finite differences, in our DFT code, 4 runs (154 atoms): 132 to 151 s each on one H100.", "the whole cell's rough r²SCAN force constants, by finite differences, in our DFT code, 3 runs (154 atoms): 2,365 to 6,219 s each on 16 vCPUs (AMD EPYC, Intel Xeon).", "single point with r²SCAN, then the RPA, in our DFT code, 3 runs (154 atoms): 86 to 92 s each on one H100.", "single points in HSE06, DD-PBE0, HISS, with the search for lower states, in our DFT code (154 atoms): 2,748 s on 32 vCPUs (Intel Xeon).", "single points in r²SCAN, HSE06, DD-PBE0, HISS, with the search for lower states, in our DFT code, 2 runs (154 atoms): 43 to 47 s each on one H100."]}